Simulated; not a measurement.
{"property": "local vibrational modes of a defect", "host": "α-quartz SiO₂", "formula": "SiO2", "defect": "an interstitial Si", "symbol": "Si_i", "charge": "+2", "space_group_of_the_host": "P3_221", "series": ["Local modes of an interstitial atom in α-quartz SiO₂", "Local modes of Si_i in α-quartz SiO₂, by charge", "Local modes of Si_i(+2) across hosts"], "method": "Every value is calculated by DFT, and not measured, in the plane-wave PAW program VASP 6.6.1, and is in the meta-GGA r²SCAN unless it's under another method's name. The cell has 72 sites, on the lattice of r²SCAN in our DFT code, with one mean-value k-point, a cutoff of 500 eV and the PAW files O_GW_new and Si. Its charge has a uniform background, and its forces no correction for that. Each run began with a rough one in PBEsol, from neutral atoms, whose mismatch in charge can set off a BRMIX warning there. The form and spin that it starts from were the lowest at this charge in HSE06, in a search of many sites, shapes and spins in our DFT code, in which this charge is stable for some Fermi levels. That leaves out states whose carrier spreads into the host's bands. Such a search misses a lower form in about 4% of cases. r²SCAN relaxed that start, and moved the light atom (Si#1) by ±0.02 Å along three axes. The other force constants began as the perfect supercell's in r²SCAN, with guessed springs for new bonds. Those that a local mode needs were then calculated, by further moves along it, until at least 95% of it lay along calculated moves. That analysis is by our own code. To compare methods, the screened hybrid HSE06 and the GGAs PBEsol and RPBE were each set to relax the defect in that cell, and to move it there along the highest of those modes, up to three (only the highest of a degenerate set), allowing for a small change in their shape. All keep that one lattice. Each method's own would change its values. There is no dispersion term, spin–orbit coupling, temperature or zero-point expansion of the lattice.", "lab_check": "For modes of heavier atoms, r²SCAN passed a check against 45 measured lines in semiconductors, with none in an oxide. It found no mode for one. Its harmonic values of the rest were 2.0% off on average and 9% at worst, and its changes between defects in one host were 8% off, with the right sign in 269 of the 270 that were over 3%. HSE06 was about 2% off, and PBEsol and RPBE 3 to 4% too low. Over both H and heavier atoms, 45 isotope shifts were 4.6% off. Most of the measured lines were read in abstracts, reviews and tables, and no mode in a gap of the host's bands was among them.", "known_error": "In 95 defects in oxides, nitrides and other crystals with wide gaps, a cell of about twice this size changed local modes by 0.5% on average and 2.6% at most, but for one that relaxed otherwise. A 2×2×2 k-mesh changed those of about 120 defects by 0.2% on average and 3% at most. Harder PAW files at 950 eV changed 115 defects' modes by 0.5% on average and 7% at most. Moving every atom changed three defects' by at most 0.2%. A mode near a band's edge can count as local in one cell and not in another, and one can be missed if it's weakly localised, above all in a gap, or if it lies mostly on a displaced neighbour. Under 1,000 cm⁻¹ HSE06's values, which come from its forces, are now and then rough. ", "definitions": "A local mode here lies outside the perfect crystal's phonon bands (over 1% above their top, or in a gap and 2.5% clear of them), and has at least 30% of its kinetic energy on the light atoms and their neighbours. The defect's other atoms may have modes of their own, which are given apart, and only where they were calculated and lie over 2% above the bands. The point group is that of the atoms within about 3 Å of the defect, to 0.05 Å. Modes that it makes degenerate are given as one, at their mean, since the cell's shape and its k-points can split them, and can lower the point group too. Wavenumbers are harmonic unless they're called anharmonic, and are for each element's commonest isotope. Whether a mode shows in infrared absorption or Raman scattering isn't calculated. A light atom's force constants and own wavenumbers are with every other atom held, along its three principal axes, and aren't lines of a spectrum. Its quartiles are those of the wavenumbers among which its kinetic energy along that axis is shared once all atoms move. Inside the host's bands these are rough, since they rest mostly on the perfect crystal's force constants, and are no sharp lines. A small v is a vacancy.", "notes": ["The partly guessed force constants suggest a further mode above the host's bands, on the defect's other atoms, and higher than the local modes. It wasn't calculated, and may be false."], "structure_in_r²SCAN": {"shape": "One Si lies between the sites, with 4 O at 1.58 to 1.79 Å. One Si lies between the sites, with 2 O at 1.62 to 2.00 Å. A 4-fold site of Si is empty, 1.54 Å from the Si and 2.34 Å from the Si. Those two atoms are 3.47 Å apart.", "point_group": "C1", "atoms_Å": {"Si#1": "0.000 0.000 0.000", "O#2": "-0.855 -0.808 1.107", "O#3": "1.674 0.588 0.913", "Si#4": "-3.283 0.421 -1.035", "O#5": "-1.854 0.678 -1.696", "O#6": "1.744 -1.358 -0.543", "Si#7": "2.832 -0.300 0.098", "Si#8": "1.603 1.929 1.909"}, "largest_force_left_eV/Å": 0.009}, "electrons_in_r²SCAN": {"net_spin_μB": 0, "least_gap_within_one_spin_at_the_k_point_eV": 3.99, "energies_of_other_net_spins_above_it_unrelaxed_eV": {"2 μB": 2.7}}, "top_of_the_host's_phonon_bands_in_r²SCAN": "1226 cm⁻¹, from the force constants of a perfect cell of 144 sites. Those lack the long-range field of the longest longitudinal optical waves, which may lie higher, or in a gap. Without that field a gap among the optical bands can also close, and a mode in it then isn't listed.", "local_modes": [{"r²SCAN_wavenumber_cm⁻¹": 1028, "degeneracy": 1, "lies": "in the gap between the host's phonon bands, from 861 to 1062 cm⁻¹", "motion": "It's mostly a motion of other atoms, with under a tenth of its kinetic energy on Si#1.", "shares_of_its_kinetic_energy": {"O#2": 0.33, "O#6": 0.2, "O#3": 0.1, "Si#1": 0.06, "Si#7": 0.04}, "moves_for_a_longest_of_1": {"Si#1": "0.16 0.18 -0.23", "O#2": "-0.25 -0.75 0.62", "O#3": "-0.11 0.41 0.34", "O#5": "0.00 0.04 -0.04", "O#6": "-0.24 -0.56 -0.47", "Si#7": "0.25 0.07 0.05", "Si#8": "0.01 -0.13 -0.11"}, "changes_of_bonds_with_those_moves": {"Si#1–O#2": 1.26}, "isotopes_in_r²SCAN": [{"change": "³⁰Si in place of ²⁸Si at Si#1", "wavenumber_cm⁻¹": 1026, "shift_cm⁻¹": -1.9}], "by_method_cm⁻¹": {"r²SCAN": 1028, "HSE06": 1041, "PBEsol": 995, "RPBE": 980}, "methods'_range_as_%_of_their_mean": 6.0}, {"r²SCAN_wavenumber_cm⁻¹": 1014, "degeneracy": 1, "lies": "in the gap between the host's phonon bands, from 861 to 1062 cm⁻¹", "motion": "It's mostly a motion of other atoms, with under a tenth of its kinetic energy on Si#1.", "shares_of_its_kinetic_energy": {"O#2": 0.3, "O#6": 0.23, "O#3": 0.12, "Si#7": 0.07, "Si#1": 0.06}, "moves_for_a_longest_of_1": {"Si#1": "0.11 0.19 -0.24", "O#2": "-0.24 -0.75 0.62", "O#3": "0.31 -0.45 -0.31", "O#6": "0.40 0.58 0.51", "Si#7": "-0.34 -0.08 -0.04", "Si#8": "-0.05 0.10 0.10"}, "changes_of_bonds_with_those_moves": {"Si#1–O#2": 1.24}, "isotopes_in_r²SCAN": [{"change": "³⁰Si in place of ²⁸Si at Si#1", "wavenumber_cm⁻¹": 1012, "shift_cm⁻¹": -2.1}], "by_method_cm⁻¹": {"r²SCAN": 1014, "HSE06": 1025, "PBEsol": 978, "RPBE": 955}, "methods'_range_as_%_of_their_mean": 7.1}, {"r²SCAN_wavenumber_cm⁻¹": 928, "degeneracy": 1, "lies": "in the gap between the host's phonon bands, from 861 to 1062 cm⁻¹", "motion": "It's mostly a motion of other atoms, with under a tenth of its kinetic energy on Si#1.", "shares_of_its_kinetic_energy": {"O#3": 0.5, "O#6": 0.23, "Si#7": 0.12, "Si#8": 0.07}, "moves_for_a_longest_of_1": {"O#3": "-0.38 0.72 0.59", "O#6": "0.29 0.48 0.39", "Si#7": "0.05 -0.31 -0.20", "Si#8": "0.08 -0.19 -0.18"}, "changes_of_bonds_with_those_moves": {"Si#1–O#3": 0.17}, "isotopes_in_r²SCAN": [{"change": "¹⁸O in place of ¹⁶O at O#3", "wavenumber_cm⁻¹": 898, "shift_cm⁻¹": -29.3}], "by_method_cm⁻¹": {"r²SCAN": 928, "HSE06": 938, "PBEsol": 910, "RPBE": 903}, "methods'_range_as_%_of_their_mean": 3.8}], "light_atoms_in_r²SCAN": [{"atom": "Si#1", "neighbours_Å": {"O#2": 1.615, "O#3": 1.996}, "angle_between_them_°": 106, "principal_axes": [{"axis": "-0.42 -0.56 0.71", "force_constant_eV/Å²": 33.7, "own_wavenumber_cm⁻¹": 572, "quartiles_cm⁻¹": [150, 410, 770]}, {"axis": "-0.89 0.12 -0.43", "force_constant_eV/Å²": 11.1, "own_wavenumber_cm⁻¹": 328, "quartiles_cm⁻¹": [200, 290, 330]}, {"axis": "-0.15 0.82 0.55", "force_constant_eV/Å²": 2.82, "own_wavenumber_cm⁻¹": 166, "quartiles_cm⁻¹": [100, 130, 160]}]}], "bonds_by_method_Å": {"Si#1–O#2": {"r²SCAN": 1.615, "HSE06": 1.611, "PBEsol": 1.632, "RPBE": 1.637}}, "host_crystal": {"primitive_cell_Å": ["4.9192 0.0000 0.0000", "-2.4596 4.2602 0.0000", "0.0000 0.0000 5.4160"], "supercell_matrices": {"72 sites": [[-1, -2, -1], [1, 2, -1], [2, 0, -1]]}}, "run_times": ["r²SCAN relaxation, force constants and local modes, in VASP, in the small cell (73 atoms): 2,691 s on 16 vCPUs (AMD EPYC).", "HSE06 relaxation and displacements, in VASP, in the small cell (73 atoms): 3,492 s on 16 vCPUs (AMD EPYC).", "PBEsol relaxation and displacements, in VASP, in the small cell (73 atoms): 565 s on 16 vCPUs (AMD EPYC).", "RPBE relaxation and displacements, in VASP, in the small cell (73 atoms): 559 s on 16 vCPUs (AMD EPYC).", "r²SCAN single point at another spin, in VASP, in the small cell (73 atoms): 143 s on 16 vCPUs (Intel Xeon)."]}